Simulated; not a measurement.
{"series": "Domain walls in BN, on its own relaxed lattice", "what_changes": "the wall", "about": "These values are gathered from the members' own records, and the series may have further members that aren't given here. A pair of members is compared in the methods that have both. The methods disagree on it if two put it in opposite orders, each by more than any stated margin, and it's otherwise too close to tell if one is within that margin. Signs are counted likewise. A percentage is null where the mean size is within the margin. Agreement between methods doesn't show that they're right.", "quantities": [{"quantity": "the wall's energy, in mJ/m²", "methods_and_checks": ["Plane-wave PAW DFT at 0 K in the DFT code. r²SCAN+rVV10, r²SCAN and PBEsol each have their own structures, and the LDA and HSE06 are single points on the first's, scaled to their own lattices. No directly measured wall energy was found to check these against."], "members": [{"member": "180° wall on (10-10), the zigzag inversion boundary IDB*", "r²SCAN+rVV10": 835.9, "r²SCAN": 812.7, "PBEsol": 825.3, "LDA": 874.9, "HSE06": 827.6}, {"member": "180° wall on (11-20), the armchair inversion boundary", "r²SCAN+rVV10": 953.3, "r²SCAN": 926.0, "PBEsol": 941.9, "LDA": 997.4, "HSE06": 944.4}, {"member": "180° wall on (21-30), an IDB* with a kink every 2½ cells, whose step moves those kinks", "r²SCAN+rVV10": 939.4, "r²SCAN": 912.8, "PBEsol": 928.2, "LDA": 983.3, "HSE06": 930.6}, {"member": "180° wall on (31-40), an IDB* with a kink every 3½ cells, whose step moves those kinks", "r²SCAN+rVV10": 921.2, "r²SCAN": 895.3, "PBEsol": 910.1, "LDA": 964.3, "HSE06": 912.5}], "agreement": {"margin": 2.0, "all methods": {"on_each_member's_sign": {"agree": 4, "disagree": 0}, "on_each_pair's_order": {"agree": 6, "disagree": 0}}, "r²SCAN against r²SCAN+rVV10": {"on_each_member's_sign": {"agree": 4, "disagree": 0}, "on_each_pair's_order": {"agree": 6, "disagree": 0}, "mean_difference": -25.8, "mean_absolute_difference_as_percent_of_the_mean_size": 2.8, "mean_absolute_difference_in_changes_between_members_as_percent_of_their_mean_size": 3.5}, "PBEsol against r²SCAN+rVV10": {"on_each_member's_sign": {"agree": 4, "disagree": 0}, "on_each_pair's_order": {"agree": 6, "disagree": 0}, "mean_difference": -11.1, "mean_absolute_difference_as_percent_of_the_mean_size": 1.2, "mean_absolute_difference_in_changes_between_members_as_percent_of_their_mean_size": 0.7}, "LDA against r²SCAN+rVV10": {"on_each_member's_sign": {"agree": 4, "disagree": 0}, "on_each_pair's_order": {"agree": 6, "disagree": 0}, "mean_difference": 42.5, "mean_absolute_difference_as_percent_of_the_mean_size": 4.7, "mean_absolute_difference_in_changes_between_members_as_percent_of_their_mean_size": 4.3}, "HSE06 against r²SCAN+rVV10": {"on_each_member's_sign": {"agree": 4, "disagree": 0}, "on_each_pair's_order": {"agree": 6, "disagree": 0}, "mean_difference": -8.67, "mean_absolute_difference_as_percent_of_the_mean_size": 1.0, "mean_absolute_difference_in_changes_between_members_as_percent_of_their_mean_size": 0.5}}}, {"quantity": "the barrier to one step of the whole wall, in mJ/m²", "methods_and_checks": ["Plane-wave PAW DFT at 0 K in the DFT code. r²SCAN+rVV10, r²SCAN and PBEsol each have their own structures, and the LDA and HSE06 are single points on the first's, scaled to their own lattices. These barriers are for a periodic cell, and none has been checked against a measurement. In AlN eight defects' effects on one changed by 100% of their mean size, on average, in a cell of twice the area."], "members": [{"member": "180° wall on (10-10), the zigzag inversion boundary IDB*", "note": "In r²SCAN+rVV10: The band didn't fully converge, and the largest force at its top is 0.05 eV/Å. In r²SCAN: The band didn't fully converge, and the largest force at its top is 0.05 eV/Å.", "r²SCAN+rVV10": 1618.4, "r²SCAN": 1614.5, "PBEsol": 1587.8, "LDA": 1662.1, "HSE06": 1700.5}, {"member": "180° wall on (11-20), the armchair inversion boundary", "r²SCAN+rVV10": 966.4, "r²SCAN": 965.2, "PBEsol": 947.4, "LDA": 992.3, "HSE06": 1012.5}, {"member": "180° wall on (21-30), an IDB* with a kink every 2½ cells, whose step moves those kinks", "r²SCAN+rVV10": 630.5, "r²SCAN": 629.6, "PBEsol": 618.1, "LDA": 646.8, "HSE06": 660.9}, {"member": "180° wall on (31-40), an IDB* with a kink every 3½ cells, whose step moves those kinks", "r²SCAN+rVV10": 463.0, "r²SCAN": 462.3, "PBEsol": 457.7, "LDA": 475.0, "HSE06": 486.0}], "agreement": {"margin": 2.0, "all methods": {"on_each_member's_sign": {"agree": 4, "disagree": 0}, "on_each_pair's_order": {"agree": 6, "disagree": 0}}, "r²SCAN against r²SCAN+rVV10": {"on_each_member's_sign": {"agree": 4, "disagree": 0}, "on_each_pair's_order": {"agree": 6, "disagree": 0}, "mean_difference": -1.67, "mean_absolute_difference_as_percent_of_the_mean_size": 0.2, "mean_absolute_difference_in_changes_between_members_as_percent_of_their_mean_size": 0.3}, "PBEsol against r²SCAN+rVV10": {"on_each_member's_sign": {"agree": 4, "disagree": 0}, "on_each_pair's_order": {"agree": 6, "disagree": 0}, "mean_difference": -16.8, "mean_absolute_difference_as_percent_of_the_mean_size": 1.8, "mean_absolute_difference_in_changes_between_members_as_percent_of_their_mean_size": 2.2}, "LDA against r²SCAN+rVV10": {"on_each_member's_sign": {"agree": 4, "disagree": 0}, "on_each_pair's_order": {"agree": 6, "disagree": 0}, "mean_difference": 24.5, "mean_absolute_difference_as_percent_of_the_mean_size": 2.7, "mean_absolute_difference_in_changes_between_members_as_percent_of_their_mean_size": 2.8}, "HSE06 against r²SCAN+rVV10": {"on_each_member's_sign": {"agree": 4, "disagree": 0}, "on_each_pair's_order": {"agree": 6, "disagree": 0}, "mean_difference": 45.4, "mean_absolute_difference_as_percent_of_the_mean_size": 4.9, "mean_absolute_difference_in_changes_between_members_as_percent_of_their_mean_size": 5.1}}}]}